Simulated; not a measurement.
{"formula": "FrFeS2", "space_group": "C2/c", "property": "relaxed structure and formation energy", "method": {"name": "r²SCAN+rVV10", "program": "dft", "known_error": "On compounds with a large volume per atom in our tests, it missed measured formation enthalpies by 0.06 eV per atom and volumes by 1.7% on average."}, "notes": ["DFT took every step of the relaxation. No distortion of lower symmetry was looked for, except any that an order of spins or orbitals brings, so the crystal may be unstable against one.", "The values with spin–orbit coupling rest on a further run, with no atom moved and the spins started along c. All the others leave it out.", "The hull is built from a list of measured and predicted phases of these elements, in the same method. Most of those were relaxed by a learned potential and then loosely by DFT, which in a few left the potential's cell as it was.", "Nearly all the compounds of Fr from which the hull is built are copies of like elements' compounds, so a missing competing phase is likelier than usual.", "Francium has no stable isotope, so this crystal is radioactive.", "Without a U, the gap in r²SCAN+rVV10 of a compound with moments on an open d shell can be several times too narrow.", "r²SCAN+rVV10 can choose the wrong magnetic order, or give one to a crystal that really has none."], "values": {"formation_energy_eV_per_atom": -1.061, "energy_above_hull_meV_per_atom": 0, "band_gap_eV": 1.32, "gap_is_direct": false, "least_direct_gap_eV": 1.61, "density_g_per_cm3": 4.76, "volume_Å3_per_atom": 29.94, "magnetic_order": "antiferromagnetic", "kind_of_order_is_decided_in_this_method": true, "net_moment_μB_per_formula_unit": 0.0, "formation_energy_with_spin_orbit_eV_per_atom": -1.062, "band_gap_with_spin_orbit_eV": 1.32, "dimensions_of_bonding": 3, "is_polar": false, "nearest_neighbours_Å": {"Fe–S": 2.23, "Fr–S": 3.61}, "neighbours": {"Fr": "8 S at 3.61 to 3.80 Å", "Fe": "4 S at 2.23 Å and 2 Fe at 2.76 Å [FeS₄ tetrahedron, angles 104 to 114°]", "S": "2 Fe at 2.23 Å (76° apart) and 4 Fr at 3.61 to 3.80 Å"}, "lowest_mixture_of_other_formulas": [{"formula": "FrFe2S3", "space_group": "Cmcm", "share_of_atoms": 0.6, "formation_energy_eV_per_atom": -0.931, "structure_is_by_analogy": true}, {"formula": "Fr4Fe2S5", "space_group": "P-1", "share_of_atoms": 0.275, "formation_energy_eV_per_atom": -1.133, "structure_is_by_analogy": true}, {"formula": "Fr2S3", "space_group": "Cmc2_1", "share_of_atoms": 0.125, "formation_energy_eV_per_atom": -0.96, "structure_is_by_analogy": true}], "energy_above_that_mixture_meV_per_atom": -70}, "structure": {"cell": {"a": 7.545, "b": 12.352, "c": 5.511, "beta": 111.13}, "sites": [["Fr", "4e", 0, 0.147, 0.25], ["Fe", "4e", 0, 0.5013, 0.25], ["S", "8f", 0.1781, 0.4002, 0.0901]], "relaxed_in": "r²SCAN+rVV10", "before_relaxation": {"source": "a guess, made by putting other elements into another crystal's structure, with its cell estimated from like compounds, by learned potentials and a fit to DFT's volumes", "space_group": "C2/c", "cell": {"a": 7.642, "b": 12.432, "c": 5.476, "beta": 110.67}, "sites": [["Fr", "4e", 0, 0.1468, 0.25], ["Fe", "4e", 0, 0.5016, 0.25], ["S", "8f", 0.177, 0.4014, 0.0897]]}}, "notes_on_the_results": {"notes": ["Through its 4 S, Fe shares edges with 2 Fe. That count leaves out Fr.", "The formation energy is relative to bcc Fr (a calculated form, as the solid has never been made), ferromagnetic bcc Fe and orthorhombic S₈.", "Another structure of this formula, one built by analogy with a form of CsFeS₂, in space group Immm, lies 2 meV per atom below the crystal, which counts as a tie, and has nearly the same volume.", "The relaxed crystal is itself among the listed phases, one built by analogy with a form of RbFeS₂.", "The band gap is indirect, from the zone-boundary point k = (0, 0, 0.5) to the zone-boundary point k = (0, 1, 0). The least direct gap lies at the zone-boundary point k = (0, 0, 0.5). Here k is in the reciprocal axes of the conventional cell."]}, "run_times": {"relaxation_and_ground_state": ["r²SCAN+rVV10 single point, 6 runs (8 atoms): from 23 s (80 k-points, light settings) to 5.8 min (45 k-points, spin-polarised) on 4 vCPUs (Intel Xeon), summing to 10 min.", "r²SCAN+rVV10 single point, 19 runs (spin-polarised): from 15 s (8 atoms, 96 k-points, light settings) to 60 s (16 atoms, 40 k-points, light settings) on 16 vCPUs (Intel Xeon), summing to 12 min.", "r²SCAN+rVV10 relaxation, 5 runs (8 atoms): from 31 s (200 k-points, 4 steps) to 5.6 min (150 k-points, spin-polarised, 8 steps) on 16 vCPUs (Intel Xeon), summing to 11 min.", "r²SCAN+rVV10 single point with band energies, 3 runs (8 atoms, 175 k-points, spin-polarised): from 44 s (bands at 22 k-points) to 57 s (bands at 30 k-points) on 16 vCPUs (Intel Xeon), summing to 2.5 min.", "r²SCAN+rVV10 single point with band energies (8 atoms, 24 k-points, bands at 10 k-points, spin-polarised): 72 s on 4 vCPUs (Intel Xeon).", "r²SCAN+rVV10+SOC single point with band energies (8 atoms, 24 k-points, bands at 10 k-points): 48 s on 16 vCPUs (Intel Xeon).", "Together these used 7.6 vCPU-hours."]}}